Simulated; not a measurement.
{"formula": "RaSrBiCmO6", "space_group": "P-1", "property": "orbital make-up of the electronic states", "method": {"name": "r²SCAN, with Löwdin's projections of the states", "program": "our DFT code", "known_error": "In our tests on 61 crystals, our DFT code and VASP agreed within 0.05 eV on a centre and 1 point on a share nine times in ten, but another choice of orbitals often changes a share by 10 to 60% of itself, and typically moves a centre by 0.1 eV, or by 0.3 for an early metal's d and 0.7 for a metal's p."}, "notes": ["Our DFT code projects the states on free atoms' orbitals, made orthogonal by Löwdin's method, and our own script averages over energy, so counts and shares are approximate.", "A shell's centre is the mean energy of the middle 80% of its filled states, over all its element's atoms, and its marks are the means around their 10% and 90% points. Its count includes its share of the bonds, so a formally empty shell has one too.", "What a shell has below the lowest energy that is counted, as in the 2s bands of N, O and F, is left out, so its count can be short.", "Energies are from the valence-band top, and states are counted down to −12 eV, or −17 for Bi 6s. A shell may have gaps between its marks, so its centre is a mean and needn't be a level. Weight in a distant band can pull a mark far out, and the centre too.", "In reality the 5f states of Cm are much changed by spin–orbit coupling and by correlation, which are left out, so their figures are only a rough guide.", "The shares of the highest filled and the lowest empty state are means over any states that are degenerate with them. Those within 0.3 eV can differ, since a flatter band nearby can outweigh that state.", "The rest of the states lies in shells that aren't named, such as most elements' outer s, or in no orbital, as between the atoms. Most metals' empty p shells aren't projected on, so their neighbours' counts and shares take in part of that weight.", "The empty d shells of Ra and Sr are projected on for the shares, and not for the counts.", "The d shells of Ra, Sr and Cm are wide enough to take in part of the neighbours' states, so their weight in the filled states can be too high.", "These states are calculated without spin–orbit coupling, which would split Bi 6p.", "The remaining notes are on the crystal's structure and ground state.", "Nearly all the compounds of Cm and Ra from which the hull is built are copies of like elements' compounds, so a missing competing phase is likelier than usual.", "The ground state's band edges weren't searched for again with spin–orbit coupling, so its gap with that may be too wide. The ground state's two gaps alone don't show whether spin–orbit coupling has inverted the bands.", "With spin–orbit coupling a gap in r²SCAN is usually too narrow, unless the bands are inverted, so it needn't be nearer the real one than the gap without.", "r²SCAN can choose the wrong magnetic order, or give one to a crystal that really has none."], "values": {"filled_shells": {"Bi 6s": {"electrons_per_atom": 1.0, "centre_eV": -9.33, "lower_mark_eV": -9.8, "upper_mark_eV": -8.0}, "Bi 6p": {"electrons_per_atom": 1.2, "centre_eV": -4.7, "lower_mark_eV": -5.1, "upper_mark_eV": -3.7}, "Cm 6d": {"electrons_per_atom": 1.4, "centre_eV": -3.31, "lower_mark_eV": -6.6, "upper_mark_eV": -2.2}, "Cm 5f": {"electrons_per_atom": 7.1, "centre_eV": -1.07, "lower_mark_eV": -2.6, "upper_mark_eV": -0.3}, "O 2p": {"electrons_per_atom": 5.0, "centre_eV": -2.63, "lower_mark_eV": -4.9, "upper_mark_eV": -1.4}}, "shares_within_0.3_eV_of_the_valence_band_top_percent": {"Cm 5f": 62, "O 2p": 34, "Bi 6p": 1, "the rest": 2}, "shares_within_0.3_eV_of_the_conduction_band_bottom_percent": {"O 2p": 45, "Bi 6s": 28, "Cm 6d": 8, "Cm 5f": 2, "Sr 4d": 1, "the rest": 16}, "shares_of_the_highest_filled_state_percent": {"Cm 5f": 56, "O 2p": 41, "the rest": 2}, "shares_of_the_lowest_empty_state_percent": {"O 2p": 42, "Bi 6s": 23, "Cm 6d": 2, "the rest": 32}}, "structure": {"cell": {"a": 6.128, "b": 6.137, "c": 8.681, "alpha": 90.21, "beta": 90.11, "gamma": 89.79}, "sites": [["Ra", "2i", 0.0061, 0.5148, 0.2498], ["Sr", "2i", 0.5023, 0.0233, 0.2511], ["Bi", "1a", 0, 0, 0], ["Bi", "1h", 0.5, 0.5, 0.5], ["Cm", "1b", 0, 0, 0.5], ["Cm", "1e", 0.5, 0.5, 0], ["O", "2i", 0.0766, -0.0212, 0.7609], ["O", "2i", 0.2104, 0.2703, 0.0169], ["O", "2i", 0.2279, 0.291, 0.4865], ["O", "2i", 0.2758, 0.7984, 0.0497], ["O", "2i", 0.3025, 0.7797, 0.4526], ["O", "2i", 0.4529, 0.5547, 0.7394]], "relaxed_in": "r²SCAN", "starting_structure": "a guess, made by putting other elements into another crystal's structure, with its cell estimated from like compounds, by learned potentials and a fit to DFT's volumes"}, "ground_state": {"method": "r²SCAN", "program": "our DFT code", "energy_above_hull_meV_per_atom": 26, "magnetic_order": "antiferromagnetic"}, "notes_on_the_results": {"notes": ["The remaining notes are on the crystal's structure and ground state.", "At its size, the gap in r²SCAN is typically 20 to 40% too narrow, by our tests, and can be under half the real one."]}, "run_times": {"this_property": ["Our DFT code, r²SCAN single point with density of states, 2 runs (40 atoms, 3×3×3 k-mesh, 7×7×7 k-mesh for the density of states, spin-polarised): 5.5 to 11 min each on 16 vCPUs (Intel Xeon).", "Of these, the runs added for the analysis of the shells (methods run: r²SCAN) used 3.1 vCPU-hours.", "Of these, the runs added for the analysis of the band edges (methods run: r²SCAN) used 88 vCPU-minutes.", "A calculation may also rest on runs that weren't added for it."]}}